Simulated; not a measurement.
{"formula": "Ca4PdAg", "space_group": "C2/c", "property": "plasma frequency and Fermi velocity", "method": {"name": "r²SCAN", "program": "The DFT code and BoltzTraP2 26.3.1", "known_error": "In our tests on 28 metals, its plasma frequencies missed the measured ones by 13% in the median and were mostly too high, most of all in the magnets Fe and FeSn, at 1.7 and 2.6 times the measured."}, "notes": ["BoltzTraP2 interpolated the bands from 1232 irreducible k-points. The sums over the Fermi surface are at 300 K, without spin–orbit coupling. The plasma frequency is Drude's, unscreened. All electrons are taken to have one mean free path λ, which isn't calculated. Correlations that make electrons heavier are left out."], "values": {"plasma_frequency_eV": 3.04, "rms_fermi_velocity_1e5_m_per_s": 4.45, "resistivity_times_mean_free_path_1e-16_ohm_m2": 25.1, "lowest_plasma_frequency_eV": 2.58, "highest_plasma_frequency_eV": 3.59, "resistivity_times_mean_free_path_along_best_axis_1e-16_ohm_m2": 18.8, "resistivity_times_mean_free_path_along_worst_axis_1e-16_ohm_m2": 32.7}, "structure": {"cell": {"a": 9.466, "b": 13.82, "c": 6.685, "beta": 123.76}, "sites": [["Ca", "8f", 0.1218, 0.1764, 0.0951], ["Ca", "8f", 0.2049, 0.4398, 0.2736], ["Pd", "4e", 0, 0.0021, 0.25], ["Ag", "4e", 0, 0.6358, 0.25]], "relaxed_in": "r²SCAN", "starting_structure": "a guess, made by putting other elements into a known structure and scaling its cell"}, "ground_state": {"method": "r²SCAN", "program": "dft", "energy_above_hull_meV_per_atom": 31, "magnetic_order": "none"}, "notes_on_the_results": {"notes": ["The plasma frequency is 3.59 eV at 16° from the normal to the ab plane, 2.87 at 16° from a and 2.58 along b, with a root mean square of 3.04. On their own k-mesh, these sums have 0.54 states per eV and atom at the Fermi level.", "The resistivity times λ is 18.8 × 10⁻¹⁶ Ω m² at 10° from the normal to the ab plane, 27.9 at 10° from a and 32.7 along b, with a harmonic mean of 25.1."]}, "run_times": {"this_property": ["r²SCAN single point with band energies, 8 runs (12 atoms, 120 k-points): from 13 s (bands at 72 k-points) to 46 s (bands at 616 k-points) on 16 vCPUs (Intel Xeon), summing to 4.5 min.", "BoltzTraP2, band interpolation and Boltzmann transport, 4 runs (12 atoms, 7 bands): from 2 s (72 irreducible k-points) to 6 s (1,232 irreducible k-points) on 4 vCPUs (AMD EPYC), summing to 13 s.", "Together these used 73 vCPU-minutes."]}}